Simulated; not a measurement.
{"material": "amorphous Si₈₅Y₁₅ oxide", "family": "silicate, aluminate and oxynitride glasses", "design": {"Al": 0, "Mg": 0, "Sr": 0, "La": 0, "Y": 15, "Sc": 0, "Ta": 0, "Ti": 0, "nitrogen": 0}, "nominal_atomic_percent": {"Si": 29.06, "Y": 5.13, "O": 65.81}, "method": "One small cell of this glass, which a learned potential quenched from the melt. r²SCAN in the DFT code relaxed the atoms without spin, in a cell whose volume the potential had set, and HSE06 was run on the result. A gap lies between a cell's highest filled and lowest empty levels at Γ, so tail and defect states count. The formation energy is from the elements' crystals and O₂ and N₂ molecules, with no correction. The quench is many orders of magnitude faster than any real melt's, and the glass has no hydrogen or pores, so a deposited film may be denser or lighter. This composition may crystallise or unmix when it is really melted.", "check_against_measurements": "None of these values has been checked against measurements.", "atoms_in_the_cell": {"O": 52, "Si": 23, "Y": 4}, "shows_crystalline_order": false, "formation_energy_ev_per_atom": -3.044, "r2scan_gap_ev": 4.767, "hse06_gap_ev": 5.814, "relaxation": {"converged": true, "steps": 7, "energy_change_ev": -0.117, "largest_force_left_ev_per_angstrom": 0.054}, "structure_from_the_learned_potential": {"cubic_cell_side_angstrom": 10.617, "positions_angstrom": {"O": [[8.317, 8.645, 9.256], [3.354, 2.615, 2.3], [3.843, 0.119, 3.256], [8.545, 6.71, 5.488], [0.306, 0.282, 9.516], [10.411, 3.807, 5.11], [10.152, 8.313, 0.493], [2.457, 1.359, 8.662], [8.892, 9.814, 3.75], [5.995, 3.743, 6.22], [0.138, 8.214, 5.854], [6.744, 4.308, 3.294], [5.774, 9.534, 8.859], [8.155, 2.528, 1.883], [1.485, 9.88, 7.357], [10.136, 4.036, 2.527], [4.274, 5.042, 3.015], [7.915, 1.134, 5.303], [9.014, 3.89, 7.387], [3.768, 8.11, 4.068], [0.986, 3.177, 7.353], [4.158, 2.354, 4.729], [1.87, 4.418, 3.521], [7.141, 4.055, 9.021], [7.584, 8.386, 1.203], [2.144, 8.966, 2.249], [2.451, 3.917, 9.284], [5.799, 1.825, 2.753], [2.713, 4.89, 1.022], [4.108, 7.664, 6.689], [1.922, 9.857, 4.766], [6.628, 7.286, 7.833], [3.676, 3.021, 7.142], [9.908, 1.631, 3.623], [5.002, 7.703, 0.35], [6.997, 5.952, 0.211], [6.046, 3.568, 0.819], [2.636, 6.593, 9.696], [4.75, 5.035, 9.715], [10.566, 1.788, 1.104], [6.282, 6.795, 2.58], [7.559, 9.807, 7.002], [6.061, 8.785, 5.019], [5.62, 6.258, 4.955], [9.265, 2.418, 9.655], [0.09, 5.74, 6.763], [2.553, 9.439, 9.633], [5.546, 1.116, 6.514], [7.626, 1.648, 7.886], [10.316, 0.203, 5.755], [0.045, 6.201, 4.107], [8.766, 0.014, 0.295]], "Si": [[4.266, 1.66, 3.285], [9.242, 0.518, 4.572], [6.381, 7.273, 0.969], [9.874, 1.1, 10.424], [4.894, 2.587, 6.162], [7.116, 0.721, 6.653], [3.137, 5.117, 10.081], [10.502, 4.116, 6.685], [10.18, 6.753, 5.58], [2.915, 9.416, 3.561], [4.82, 7.815, 5.28], [5.698, 5.539, 3.478], [9.705, 2.479, 2.291], [0.825, 9.686, 5.913], [0.31, 4.621, 3.798], [7.059, 8.825, 8.228], [1.727, 10.552, 8.798], [2.409, 2.854, 8.091], [8.27, 2.943, 8.526], [6.69, 3.042, 2.222], [8.751, 8.991, 0.158], [3.032, 4.194, 2.447], [6.229, 4.639, 10.261]], "Y": [[7.696, 8.169, 3.922], [1.611, 8.067, 0.478], [4.263, 8.049, 8.828], [7.064, 5.481, 6.753]]}}, "structure_relaxed_by_dft": {"cubic_cell_side_angstrom": 10.617, "positions_angstrom": {"O": [[8.301, 8.652, 9.249], [3.372, 2.567, 2.29], [3.884, 0.098, 3.289], [8.575, 6.73, 5.39], [0.219, 0.319, 9.479], [10.417, 3.797, 5.131], [10.114, 8.353, 0.519], [2.429, 1.354, 8.665], [8.947, 9.81, 3.759], [6.001, 3.742, 6.23], [0.172, 8.203, 5.825], [6.754, 4.321, 3.307], [5.766, 9.5, 8.831], [8.172, 2.509, 1.949], [1.489, 9.846, 7.391], [10.187, 4.01, 2.542], [4.286, 5.018, 2.982], [7.947, 1.143, 5.299], [9.006, 3.885, 7.387], [3.782, 8.105, 4.072], [0.985, 3.194, 7.366], [4.164, 2.392, 4.719], [1.914, 4.345, 3.57], [7.108, 4.054, 9.011], [7.544, 8.398, 1.181], [2.121, 8.98, 2.295], [2.438, 3.928, 9.285], [5.822, 1.821, 2.785], [2.679, 4.826, 1.042], [4.164, 7.713, 6.687], [1.973, 9.866, 4.813], [6.701, 7.272, 7.776], [3.683, 3.0, 7.148], [9.973, 1.615, 3.646], [4.978, 7.7, 0.3], [6.991, 5.971, 0.164], [6.093, 3.571, 0.841], [2.61, 6.589, 9.766], [4.732, 5.004, 9.771], [10.539, 1.773, 1.097], [6.249, 6.789, 2.527], [7.556, 9.813, 6.994], [6.09, 8.803, 4.965], [5.631, 6.27, 4.919], [9.204, 2.45, 9.68], [0.055, 5.747, 6.762], [2.458, 9.475, 9.695], [5.558, 1.108, 6.466], [7.616, 1.651, 7.871], [10.335, 0.197, 5.787], [0.13, 6.171, 4.109], [8.704, 0.033, 0.285]], "Si": [[4.286, 1.646, 3.295], [9.274, 0.508, 4.596], [6.348, 7.279, 0.921], [9.807, 1.118, 10.423], [4.904, 2.582, 6.157], [7.123, 0.715, 6.635], [3.123, 5.112, 10.115], [10.493, 4.125, 6.704], [10.201, 6.753, 5.548], [2.931, 9.411, 3.583], [4.848, 7.837, 5.27], [5.693, 5.546, 3.447], [9.734, 2.46, 2.318], [0.847, 9.676, 5.929], [0.356, 4.586, 3.825], [7.058, 8.815, 8.203], [1.654, 10.57, 8.821], [2.409, 2.856, 8.096], [8.228, 2.95, 8.514], [6.707, 3.047, 2.251], [8.717, 9.014, 0.143], [3.047, 4.139, 2.453], [6.226, 4.643, 10.267]], "Y": [[7.689, 8.198, 3.824], [1.575, 8.084, 0.534], [4.183, 8.132, 8.832], [7.081, 5.519, 6.673]]}}, "run_times": ["a learned potential's quench at 7 K/ps in LAMMPS, 4 melts to a run, 4 runs (398 to 400 atoms): 2,795 to 5,536 s each on 4 vCPUs (AMD EPYC, Intel Xeon).", "a learned potential's quench of 6 small cells in LAMMPS (79 atoms): 281 s on 4 vCPUs (AMD EPYC).", "r²SCAN relaxation, 6 runs (79 atoms): 19 to 45 s each on 16 vCPUs (AMD EPYC).", "r²SCAN single point, 6 runs (79 atoms): 5 to 10 s each on 16 vCPUs (AMD EPYC, Intel Xeon).", "HSE06 single point, 6 runs (79 atoms): 10 to 21 s each on 16 vCPUs (AMD EPYC, Intel Xeon)."]}